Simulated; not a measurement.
{"material": "Pbam PbZrO₃(001) on R-3m LaCuO₂(01-12)", "family": "junctions of semiconductors and insulators", "design": {"substrate": "LaCuO2", "film": "PbZrO3", "fit": 1}, "method": "One abrupt interface between two stoichiometric slabs in vacuum, at 0 K, with the film strained to the substrate. Indices are on the axes of each space group's standard setting. Each crystal was relaxed beforehand in r²SCAN+rVV10 in VASP. The learned potential PET-MAD ranked its faces and endings, and with D3 chose the arrangement, and but for magnetic metals and some other magnets set the film's thinning and inner displacements and each slab's far face, which DFT holds as they are. r²SCAN+rVV10 in our DFT code (PAW, 480 eV, dipole correction) relaxed up to 6 Å on each side of the interface, and the same atoms of each slab alone, for up to three pairs of endings. The values are those of the pair with the highest work of separation less the cost of its two cuts, which is the potential's less what the bare slabs gain in DFT. Band edges are those of the unstrained bulk crystals in HSE06, plus any spin–orbit shift from r²SCAN in VASP, lined up by the atoms' potentials in each slab's middle, and followed to the interface along any field there.", "check_against_measurements": {"summary": "The valence offsets were compared with published measurements on 103 pairs, whatever face was measured, and the conduction offsets on 40, many of them derived from measured gaps. They were 0.91 and 0.93 eV off (root mean square). Half of the valence offsets were within 0.38 eV, but 19 missed by over 1 eV, and the worst by 3.9 eV. Sorted afterwards, those with a face that is said to be made neutral by a partly filled plane, or with a warning of a field, did no better than predicting no change, and those with a gap of over 6 eV were about 1.2 eV off. The work and the dipole are unchecked. About a fifth of the library was added after this comparison: most of its magnets, ordered alloys and semimetals, every crystal of over 24 atoms, and those with Pr, Nd or a noble gas.", "properties": {"valence offset": {"bar": "missed, with a mean error in a change of 0.92 eV, against a bar of 0.35 and 1.76 for predicting no change", "least_change_taken_as_resolved": "0.95 eV"}, "conduction offset": {"bar": "missed, with a mean error in a change of 0.70 eV, against a bar of 0.35 and 1.42 for predicting no change", "least_change_taken_as_resolved": "0.95 eV"}}}, "known_limit": "Our DFT code often warns that a k-mesh, which is shifted off Γ, lacks the crystal's symmetry. For 107 bulk crystals with that warning, the HSE06 gaps were within 0.1 eV of VASP's. Its effect on the slabs is untested.", "warnings": ["Only those faces of PbZrO₃ that have small cells were tried, so it may have one of lower energy.", "Nothing tests how far the two crystals would react in time, or whether this interface could be grown. Other faces, endings or oxygen contents can give very different values."], "caution": "Some of these results are doubtful; see the notes after them.", "substrate": {"formula": "LaCuO2", "space_group": "R-3m", "lattice_lengths_A": [3.832, 3.832, 16.906], "face": "(01-12)", "cells_in_the_ending": 1, "outer_planes_before_relaxing": "O, LaCu at 0.7 Å, O at 1.3 Å", "on_the_relaxed_bare_face": "each element's outermost atom lies at a depth of 0.0 Å for O, 0.5 Å for La and 0.6 Å for Cu", "hse06_gap_eV": 3.82, "r2scan_rvv10_gap_without_spin_orbit_coupling_eV": 2.72, "spin_orbit_coupling_included": true, "bare_ionisation_energy_eV": 5.32, "bare_electron_affinity_eV": 1.5}, "film": {"formula": "PbZrO3", "space_group": "Pbam", "lattice_lengths_A": [5.88, 11.804, 8.193], "face": "(001)", "cells_in_the_ending": 1, "outer_planes_before_relaxing": "O₄, Zr₄O₄ at 0.5 Å, Pb₄O₄ at 2.4 Å", "on_the_relaxed_bare_face": "each element's outermost atom lies at a depth of 0.0 Å for O, 0.5 Å for Zr and 1.9 Å for Pb", "note": "The lattice lengths are the unstrained crystal's, and the bare levels the strained film's.", "hse06_gap_eV": 3.53, "r2scan_rvv10_gap_without_spin_orbit_coupling_eV": 3.12, "spin_orbit_coupling_included": true, "bare_ionisation_energy_eV": 5.76, "bare_electron_affinity_eV": 2.22}, "fit": "1 cell of PbZrO₃(001) on 3 of LaCuO₂(01-12), with [100] along [01-1-1], in 69.6 Å² and 192 atoms; the film is strained by +2.9% and −2.6% in the plane and +0.5% along its normal", "values": {"valence_offset_eV": 0.16, "conduction_offset_eV": -0.12, "work_of_separation_J_per_m2": 1.29, "shortest_distance_across_A": 2.16, "interface_dipole_eV": 0.6, "alignment": "between types I and II, as the two conduction edges are nearly level"}, "standard_errors": {"interface_dipole_eV": 0.06, "shortest_distance_across_A": 0.01}, "definitions": {"valence_offset_eV": "The film's valence edge less the substrate's.", "conduction_offset_eV": "The film's conduction edge less the substrate's.", "work_of_separation_J_per_m2": "The energy to part the interface into two relaxed slabs, with the film still strained.", "shortest_distance_across_A": "The shortest distance between an atom of the substrate and one of the film.", "interface_dipole_eV": "How far joining raises the film's levels against the substrate's, from where a common vacuum level puts them.", "standard_errors": "Rough allowances for tied endings, a field in a slab, charge in r²SCAN's bands or a semimetal's gap on the k-mesh. They aren't statistical, and leave out the method's own error."}, "search": ["the learned potential PET-MAD, with D3's dispersion, relaxed 30 placings of 3 pairs of endings, and has a work of separation of 1.36 J/m² for this one", "LaCuO₂ ends, before relaxing and in one cell of its face, in O, LaCu at 0.7 Å, O at 1.3 Å", "PbZrO₃ ends, before relaxing and in one cell of its face, in O₄, Zr₄O₄ at 0.5 Å, Pb₄O₄ at 2.4 Å"], "other_endings": ["in the same DFT with PbZrO₃ ending in Zr₄O₄, O₄ at 0.5 Å, Pb₄O₄ at 2.3 Å, which ranks 0.01 J/m² behind: valence offset +0.17 eV, conduction offset −0.12 eV, dipole +0.73 eV and work of separation 1.28 J/m², with a bare ionisation energy of 5.88 eV for PbZrO₃ and Zr–O nearest across (its joined cell's furthest atom, of O, moved 1.47 Å; less sure, for a rearranged joined cell)", "in the same DFT with PbZrO₃ ending in Pb₄O₄, Zr₄O₄ at 1.9 Å, O₄ at 2.3 Å, which ranks 0.73 J/m² behind: valence offset −0.16 eV, conduction offset −0.44 eV, dipole −0.15 eV and work of separation 0.58 J/m², with a bare ionisation energy of 5.33 eV for PbZrO₃ and Pb–O nearest across (its joined cell's furthest atom, of O, moved 0.46 Å)", "another pair of endings ties with the first, in this ranking or in the potential's alone, so its values could have come first"], "bonding": "shortest distance across 2.16 Å (Zr–O, the film's atom first); contacts within 1.17 times their covalent radii and 0.7 Å of both atoms' shortest: Zr–O 4.3 per nm² at 2.16–2.19 Å, O–La 4.3 per nm² at 2.36–2.51 Å, Zr–Cu 1.4 per nm² at 3.55 Å", "structure": {"cell_A": [[0.0, 6.054, 0.0], [-11.496, 0.0, 0.0], [0.0, 0.0, 56.0]], "symbols": "O La Cu O O La Cu O O La Cu O O La Cu O O La Cu O O La Cu O O La Cu O O La Cu O O La Cu O O La Cu O O La Cu O O La Cu O O La Cu O O La Cu O O La Cu O O La Cu O O La Cu O O La Cu O Pb Pb Pb Pb O O O O O O O O Zr Zr Zr Zr O O O O Pb Pb Pb Pb O O O O O O O O Zr Zr Zr Zr O O O O Pb Pb Pb Pb O O O O O O O O Zr Zr Zr Zr O O O O Pb Pb Pb Pb O O O O O O O O Zr Zr Zr Zr O O O O Pb Pb Pb Pb O O O O O O O O Zr Zr Zr Zr O O O O Pb Pb Pb Pb O O O O O O O O Zr Zr Zr Zr O O O O", "substrate_atoms": 72, "positions_from_the_learned_potential_A": [[-7.66, 4.65, 7.34], [-5.74, 5.85, 7.83], [-7.66, 2.96, 7.92], [-3.83, 1.24, 8.42], [-5.74, 5.86, 10.18], [-7.66, 1.18, 10.82], [-5.74, 4.19, 10.85], [-5.75, 2.51, 11.49], [-7.66, 1.06, 13.26], [-5.75, 2.42, 13.91], [-7.66, 5.44, 13.91], [-3.83, 3.77, 14.57], [-5.75, 2.28, 16.35], [-7.66, 3.63, 17.0], [-5.75, 0.6, 17.0], [-5.75, 4.98, 17.66], [-7.64, 3.42, 19.41], [-5.74, 4.85, 20.13], [-7.69, 1.71, 20.0], [-3.92, 0.26, 20.54], [-5.53, 5.24, 22.69], [-7.76, 0.24, 23.12], [-5.9, 3.57, 23.22], [-6.28, 1.93, 23.85], [-3.83, 4.65, 7.34], [-1.91, 5.85, 7.83], [-3.83, 2.96, 7.92], [-11.49, 1.24, 8.42], [-1.91, 5.86, 10.18], [-3.83, 1.18, 10.82], [-1.91, 4.19, 10.85], [-1.92, 2.51, 11.49], [-3.83, 1.06, 13.26], [-1.92, 2.42, 13.91], [-3.83, 5.44, 13.91], [-0.0, 3.77, 14.57], [-1.92, 2.28, 16.35], [-3.83, 3.63, 17.0], [-1.92, 0.6, 17.0], [-1.92, 4.98, 17.66], [-3.82, 3.61, 19.41], [-1.94, 4.96, 20.08], [-3.87, 1.9, 19.88], [-11.38, 0.11, 20.49], [-2.0, 5.57, 22.43], [-3.85, 0.9, 22.96], [-1.91, 3.89, 23.05], [-1.8, 2.17, 23.52], [-11.49, 4.65, 7.34], [-9.58, 5.85, 7.83], [-11.49, 2.96, 7.92], [-7.66, 1.24, 8.42], [-9.57, 5.86, 10.18], [-11.5, 1.18, 10.82], [-9.58, 4.19, 10.85], [-9.58, 2.51, 11.49], [-11.5, 1.06, 13.26], [-9.58, 2.42, 13.91], [0.0, 5.44, 13.91], [-7.66, 3.77, 14.57], [-9.58, 2.28, 16.35], [0.0, 3.63, 17.0], [-9.58, 0.6, 17.0], [-9.58, 4.98, 17.66], [-0.05, 3.5, 19.39], [-9.58, 4.71, 20.03], [-11.46, 1.76, 19.8], [-7.72, 0.01, 20.67], [-9.92, 5.13, 23.46], [-11.48, 0.81, 22.85], [-9.58, 3.44, 22.95], [-9.37, 1.76, 22.46], [-7.13, 4.34, 48.65], [-10.36, 2.52, 48.28], [-4.46, 1.32, 48.66], [-1.22, 5.54, 48.28], [-10.56, 4.86, 48.32], [-6.43, 2.26, 48.15], [-1.02, 1.83, 48.32], [-5.15, 5.29, 48.15], [-8.35, 3.86, 46.73], [-3.23, 0.84, 46.73], [-2.73, 3.84, 46.49], [-8.85, 0.81, 46.5], [-1.6, 2.16, 46.36], [-4.39, 5.04, 46.22], [-7.2, 2.01, 46.22], [-9.99, 5.19, 46.36], [-11.21, 3.18, 46.23], [-5.71, 3.6, 45.71], [-5.87, 0.58, 45.71], [-0.37, 0.15, 46.23], [-7.17, 4.81, 44.22], [-10.21, 2.34, 44.22], [-4.42, 1.78, 44.21], [-1.38, 5.36, 44.22], [-9.91, 4.81, 44.29], [-7.66, 2.39, 44.21], [-1.67, 1.78, 44.29], [-3.92, 5.42, 44.21], [-5.91, 3.76, 42.42], [-11.41, 3.41, 42.42], [-0.18, 0.37, 42.4], [-5.67, 0.73, 42.41], [-4.34, 5.04, 42.18], [-1.5, 2.13, 42.18], [-10.08, 5.16, 42.18], [-7.25, 2.01, 42.18], [-2.91, 3.59, 42.03], [-8.67, 0.56, 42.0], [-8.66, 3.59, 41.83], [-2.92, 0.56, 41.83], [-7.22, 4.74, 40.12], [-10.11, 2.43, 40.13], [-4.34, 1.73, 40.12], [-1.49, 5.44, 40.13], [-10.46, 4.92, 40.12], [-6.88, 2.25, 40.12], [-1.15, 1.93, 40.12], [-4.69, 5.25, 40.12], [-8.67, 3.59, 38.42], [-2.92, 0.56, 38.42], [-2.92, 3.59, 38.22], [-8.66, 0.56, 38.24], [-1.5, 2.13, 38.07], [-4.34, 5.04, 38.07], [-7.25, 2.01, 38.07], [-10.08, 5.16, 38.07], [-11.42, 3.41, 37.83], [-5.92, 3.77, 37.83], [-5.67, 0.74, 37.84], [-0.17, 0.38, 37.84], [-7.14, 4.78, 36.01], [-10.18, 2.4, 36.01], [-4.4, 1.76, 36.01], [-1.42, 5.4, 36.01], [-9.79, 4.81, 36.01], [-7.55, 2.37, 36.01], [-1.79, 1.76, 36.01], [-4.04, 5.41, 36.01], [-5.91, 3.76, 34.19], [-11.41, 3.41, 34.18], [-0.18, 0.37, 34.17], [-5.67, 0.73, 34.18], [-4.34, 5.04, 33.95], [-1.5, 2.13, 33.95], [-10.08, 5.16, 33.95], [-7.25, 2.01, 33.95], [-2.91, 3.59, 33.79], [-8.67, 0.56, 33.77], [-8.66, 3.59, 33.6], [-2.92, 0.56, 33.6], [-7.22, 4.74, 31.89], [-10.11, 2.43, 31.9], [-4.34, 1.73, 31.89], [-1.49, 5.44, 31.9], [-10.46, 4.92, 31.89], [-6.88, 2.25, 31.89], [-1.15, 1.93, 31.89], [-4.69, 5.25, 31.89], [-8.67, 3.59, 30.19], [-2.92, 0.56, 30.19], [-2.84, 3.59, 29.93], [-8.68, 0.54, 30.09], [-1.45, 2.1, 29.82], [-4.37, 5.0, 29.87], [-7.27, 2.04, 29.83], [-10.05, 5.14, 29.84], [-11.4, 3.39, 29.55], [-5.81, 3.61, 29.6], [-5.71, 0.64, 29.59], [-0.22, 0.3, 29.72], [-7.31, 5.37, 27.52], [-10.17, 2.41, 27.48], [-4.44, 1.85, 27.94], [-1.3, 5.28, 27.91], [-10.05, 5.04, 27.69], [-7.59, 2.02, 27.8], [-1.64, 1.65, 27.71], [-3.85, 5.4, 27.88], [-5.93, 3.82, 26.16], [-0.1, 3.5, 25.83], [-0.07, 0.54, 25.35], [-5.76, 0.61, 26.31], [-4.28, 5.06, 26.01], [-1.63, 2.09, 25.68], [-10.15, 5.1, 25.6], [-7.15, 2.22, 25.81], [-3.08, 3.48, 25.78], [-8.47, 0.41, 25.51], [-8.77, 3.47, 25.67], [-3.13, 0.49, 25.2]], "relaxed_positions_A": [[-7.66, 4.65, 7.34], [-5.74, 5.85, 7.83], [-7.66, 2.96, 7.92], [-3.83, 1.24, 8.42], [-5.74, 5.86, 10.18], [-7.66, 1.18, 10.82], [-5.74, 4.19, 10.85], [-5.75, 2.51, 11.49], [-7.66, 1.06, 13.26], [-5.75, 2.42, 13.91], [-7.66, 5.44, 13.91], [-3.83, 3.77, 14.57], [-5.75, 2.28, 16.35], [-7.66, 3.63, 17.0], [-5.75, 0.6, 17.0], [-5.75, 4.98, 17.66], [-7.64, 3.39, 19.42], [-5.75, 4.85, 20.14], [-7.69, 1.7, 20.04], [-3.92, 0.26, 20.56], [-5.55, 5.19, 22.71], [-7.76, 0.23, 23.14], [-5.9, 3.53, 23.27], [-6.25, 1.88, 23.88], [-3.83, 4.65, 7.34], [-1.91, 5.85, 7.83], [-3.83, 2.96, 7.92], [-11.49, 1.24, 8.42], [-1.91, 5.86, 10.18], [-3.83, 1.18, 10.82], [-1.91, 4.19, 10.85], [-1.92, 2.51, 11.49], [-3.83, 1.06, 13.26], [-1.92, 2.42, 13.91], [-3.83, 5.44, 13.91], [0.0, 3.77, 14.57], [-1.92, 2.28, 16.35], [-3.83, 3.63, 17.0], [-1.92, 0.6, 17.0], [-1.92, 4.98, 17.66], [-3.82, 3.6, 19.43], [-1.94, 4.97, 20.08], [-3.87, 1.9, 19.92], [-11.38, 0.1, 20.51], [-2.01, 5.5, 22.45], [-3.85, 0.84, 23.01], [-1.9, 3.83, 23.07], [-1.79, 2.12, 23.56], [-11.49, 4.65, 7.34], [-9.58, 5.85, 7.83], [-11.49, 2.96, 7.92], [-7.66, 1.24, 8.42], [-9.57, 5.86, 10.18], [-11.5, 1.18, 10.82], [-9.58, 4.19, 10.85], [-9.58, 2.51, 11.49], [-11.5, 1.06, 13.26], [-9.58, 2.42, 13.91], [0.0, 5.44, 13.91], [-7.66, 3.77, 14.57], [-9.58, 2.28, 16.35], [0.0, 3.63, 17.0], [-9.58, 0.6, 17.0], [-9.58, 4.98, 17.66], [-0.06, 3.48, 19.4], [-9.58, 4.71, 20.04], [-11.46, 1.76, 19.85], [-7.72, -0.0, 20.69], [-9.9, 5.09, 23.49], [-11.49, 0.73, 22.9], [-9.58, 3.39, 23.0], [-9.39, 1.72, 22.47], [-7.12, 4.32, 48.69], [-10.35, 2.5, 48.32], [-4.45, 1.29, 48.69], [-1.21, 5.52, 48.32], [-10.55, 4.84, 48.36], [-6.42, 2.24, 48.19], [-1.01, 1.81, 48.36], [-5.14, 5.27, 48.19], [-8.34, 3.84, 46.77], [-3.23, 0.81, 46.77], [-2.72, 3.82, 46.53], [-8.84, 0.79, 46.53], [-1.59, 2.14, 46.4], [-4.38, 5.02, 46.26], [-7.19, 1.99, 46.26], [-9.98, 5.17, 46.4], [-11.21, 3.16, 46.27], [-5.7, 3.58, 45.75], [-5.86, 0.55, 45.75], [-0.36, 0.13, 46.27], [-7.16, 4.78, 44.26], [-10.2, 2.32, 44.26], [-4.41, 1.76, 44.25], [-1.37, 5.34, 44.26], [-9.9, 4.79, 44.33], [-7.65, 2.36, 44.25], [-1.66, 1.76, 44.33], [-3.91, 5.4, 44.25], [-5.9, 3.74, 42.46], [-11.4, 3.38, 42.45], [-0.17, 0.35, 42.44], [-5.66, 0.71, 42.45], [-4.33, 5.02, 42.22], [-1.49, 2.11, 42.22], [-10.07, 5.14, 42.22], [-7.24, 1.99, 42.22], [-2.91, 3.57, 42.06], [-8.66, 0.54, 42.04], [-8.66, 3.57, 41.87], [-2.92, 0.54, 41.87], [-7.21, 4.72, 40.16], [-10.1, 2.41, 40.17], [-4.33, 1.71, 40.16], [-1.48, 5.42, 40.17], [-10.45, 4.9, 40.16], [-6.87, 2.23, 40.16], [-1.14, 1.9, 40.16], [-4.68, 5.22, 40.16], [-8.66, 3.56, 38.46], [-2.91, 0.54, 38.46], [-2.91, 3.56, 38.26], [-8.66, 0.54, 38.28], [-1.49, 2.11, 38.11], [-4.33, 5.02, 38.11], [-7.24, 1.99, 38.11], [-10.07, 5.14, 38.11], [-11.41, 3.39, 37.87], [-5.91, 3.74, 37.87], [-5.66, 0.72, 37.88], [-0.16, 0.36, 37.88], [-7.14, 4.76, 36.05], [-10.17, 2.37, 36.05], [-4.4, 1.74, 36.04], [-1.41, 5.38, 36.05], [-9.78, 4.79, 36.05], [-7.54, 2.35, 36.05], [-1.78, 1.74, 36.05], [-4.03, 5.39, 36.05], [-5.9, 3.74, 34.23], [-11.4, 3.38, 34.22], [-0.17, 0.35, 34.21], [-5.66, 0.71, 34.22], [-4.33, 5.02, 33.99], [-1.49, 2.11, 33.99], [-10.07, 5.14, 33.99], [-7.24, 1.99, 33.99], [-2.91, 3.57, 33.83], [-8.66, 0.54, 33.81], [-8.66, 3.57, 33.64], [-2.92, 0.54, 33.64], [-7.21, 4.72, 31.93], [-10.1, 2.41, 31.94], [-4.33, 1.71, 31.93], [-1.48, 5.42, 31.94], [-10.45, 4.9, 31.93], [-6.87, 2.23, 31.93], [-1.14, 1.9, 31.93], [-4.68, 5.22, 31.93], [-8.66, 3.56, 30.23], [-2.91, 0.54, 30.23], [-2.83, 3.57, 29.96], [-8.67, 0.52, 30.11], [-1.44, 2.07, 29.85], [-4.35, 4.97, 29.92], [-7.26, 2.02, 29.88], [-10.05, 5.12, 29.88], [-11.39, 3.36, 29.59], [-5.8, 3.6, 29.63], [-5.7, 0.62, 29.62], [-0.21, 0.27, 29.76], [-7.29, 5.34, 27.59], [-10.15, 2.38, 27.52], [-4.42, 1.83, 27.98], [-1.3, 5.24, 27.95], [-10.01, 4.98, 27.73], [-7.58, 2.02, 27.84], [-1.65, 1.61, 27.74], [-3.83, 5.37, 27.92], [-5.93, 3.81, 26.16], [-0.09, 3.48, 25.87], [-0.05, 0.5, 25.39], [-5.74, 0.6, 26.38], [-4.28, 5.04, 26.05], [-1.61, 2.07, 25.71], [-10.12, 5.07, 25.64], [-7.14, 2.18, 25.85], [-3.06, 3.46, 25.81], [-8.44, 0.37, 25.55], [-8.77, 3.41, 25.67], [-3.14, 0.45, 25.23]], "largest_force_eV_per_A": 0.046}, "notes_on_the_results": {"warnings": ["The joined cell has rearranged, moving an atom of O in LaCuO₂ by 1.4 Å, and another search could end elsewhere."]}, "run_times": ["structure search with the learned potential PET-MAD and D3 (192 atoms): 572 s on 16 vCPUs (AMD EPYC).", "r²SCAN+rVV10 potentials and edges of a bulk crystal in our DFT code, 2 runs (4 to 40 atoms): 9 to 16 s each on 16 vCPUs (Intel Xeon).", "HSE06 band edges of a bulk crystal in our DFT code (4 atoms): 7 s on 16 vCPUs (AMD EPYC).", "HSE06 band edges of a bulk crystal in our DFT code (40 atoms): 50 s on 60 vCPUs (AMD EPYC).", "r²SCAN+rVV10 relaxation of a slab in our DFT code, 7 runs (72 to 192 atoms): 76 to 1,652 s each on 16 vCPUs (AMD EPYC, Intel Xeon).", "r²SCAN+rVV10 single point of a slab in our DFT code, 7 runs (72 to 192 atoms): 30 to 582 s each on 16 vCPUs (AMD EPYC, Intel Xeon)."]}